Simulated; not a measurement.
{"formula": "Rh3CuGa2", "space_group": "P-3m1", "property": "Bader charges", "method": {"name": "r²SCAN, with Bader's analysis of the density", "program": "our DFT code", "known_error": "In our tests on over 100 crystals, our DFT code's and VASP's mean charges of an element differed by 0.01 e in the median, and by about 0.3 e at most, in perchlorates, where our DFT code's match a calculation with all the electrons."}, "notes": ["A Bader charge is not an oxidation state: in a salt it's usually smaller, and in an alloy it also counts how the atoms share the space.", "Our own script averages the atoms' charges, and gives any maximum of the density on a bond between two like atoms of a non-metal or metalloid to those atoms.", "Electrons between the atoms, as in an electride, count as an atom's unless the density has a maximum there."], "structure": {"cell": {"a": 4.203, "c": 5.177}, "sites": [["Rh", "1a", 0, 0, 0], ["Rh", "2d", "1/3", "2/3", 0.3228], ["Cu", "1b", 0, 0, 0.5], ["Ga", "2d", "1/3", "2/3", 0.8158]], "relaxed_in": "r²SCAN", "starting_structure": "a guess, made by putting other elements into another crystal's structure, and relaxing or resizing it with learned potentials"}, "values": {"mean_charges_e": {"Rh": -0.52, "Cu": 0.23, "Ga": 0.66}, "mean_basin_volumes_Å3": {"Rh": 15.8, "Cu": 10.4, "Ga": 10.7}}, "ground_state": {"method": "r²SCAN", "program": "our DFT code", "energy_above_hull_meV_per_atom": 0, "magnetic_order": "none"}, "run_times": {"this_property": ["Our DFT code, r²SCAN single point with Bader charges (6 atoms, 1,152 k-points): 16 s on 4 vCPUs (AMD EPYC)."]}}